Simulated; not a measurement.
{"series": "Adsorption of the chlorosilanes on bare anatase TiO₂(101), beyond DFT", "what_changes": "the number of Cl", "about": "These values are gathered from the members' own records, and the series may have further members that aren't given here. A pair of members is compared in the methods that have both. The methods disagree on it if two put it in opposite orders, each by more than any stated margin, and it's otherwise too close to tell if one is within that margin. Signs are counted likewise. A percentage is null where the mean size is within the margin. Agreement between methods doesn't show that they're right.", "quantities": [{"quantity": "adsorption energy, in eV", "methods_and_checks": ["Plane-wave PAW DFT, with one adsorbate in a periodic slab's cell. A learned potential proposed the poses, r²SCAN+rVV10 relaxed the best, and the other functionals took its lowest structure, which they relaxed again on metals and left as it was elsewhere, so another form may be lower in them. Each value is for the lowest structure found in which the adsorbate stays whole, counted from the clean slab and the free adsorbate, and is negative for binding. A member that reacted in every start, or in effect in its lowest structure, is missing. Reactions weren't searched for and no barrier was calculated, so a member with no remark on a lower product may be only metastable too. Members can also differ in their cell, as each one's coverage shows, and unlike surfaces in their slab's thickness and in how fully they're ended. The methods beyond DFT are single points on r²SCAN+rVV10's structures. The RPA takes the whole slab and PBEsol's orbitals, and rSE adds renormalised single excitations. A CCSD(T)-corrected value is RPA+rSE's on the slab, or failing that r²SCAN+rVV10's, plus CCSD(T)'s difference from it on a capped cluster."], "members": [{"member": "SiH4", "note": "0.9 per nm²; H partly bonded to the surface's Ti at 2.25 Å; in r²SCAN+rVV10 its class is unchecked against measurements; in RPA+rSE its class is unchecked against measurements", "RPA+rSE": -0.38, "RPA": -0.26, "r²SCAN+rVV10": -0.34, "rev-vdW-DF2": -0.28, "RPBE-D3": -0.3, "HSE06-D3": -0.43, "ωB97M-V": -0.35}, {"member": "SiH2Cl2", "note": "0.9 per nm²; Cl bonded to the surface's Ti at 2.95 Å; the search also met a lower product of a reaction, at -1.56 eV in r²SCAN+rVV10; in r²SCAN+rVV10 its class is unchecked against measurements; in RPA+rSE its class is unchecked against measurements", "RPA+rSE": -0.82, "RPA": -0.59, "r²SCAN+rVV10": -0.74, "rev-vdW-DF2": -0.59, "RPBE-D3": -0.56, "HSE06-D3": -0.85, "ωB97M-V": -0.79}, {"member": "SiCl4", "note": "0.9 per nm²; Cl partly bonded to the surface's Ti at 3.03 Å; the search also met a lower product of a reaction, at -1.64 eV in r²SCAN+rVV10; in r²SCAN+rVV10 its class is unchecked against measurements; in RPA+rSE its class is unchecked against measurements", "RPA+rSE": -0.73, "RPA": -0.51, "r²SCAN+rVV10": -0.66, "rev-vdW-DF2": -0.51, "RPBE-D3": -0.52, "HSE06-D3": -0.81, "ωB97M-V": -0.71}], "agreement": {"margin": 0.05, "all methods": {"on_each_member's_sign": {"agree": 3, "disagree": 0}, "on_each_pair's_order": {"agree": 2, "disagree": 0, "too_close_to_tell": 1}}, "RPA against RPA+rSE": {"on_each_member's_sign": {"agree": 3, "disagree": 0}, "on_each_pair's_order": {"agree": 3, "disagree": 0}, "mean_difference": 0.19, "mean_absolute_difference_as_percent_of_the_mean_size": 29.5, "mean_absolute_difference_in_changes_between_members_as_percent_of_their_mean_size": 25.0}, "r²SCAN+rVV10 against RPA+rSE": {"on_each_member's_sign": {"agree": 3, "disagree": 0}, "on_each_pair's_order": {"agree": 3, "disagree": 0}, "mean_difference": 0.0633, "mean_absolute_difference_as_percent_of_the_mean_size": 9.8, "mean_absolute_difference_in_changes_between_members_as_percent_of_their_mean_size": 9.1}, "rev-vdW-DF2 against RPA+rSE": {"on_each_member's_sign": {"agree": 3, "disagree": 0}, "on_each_pair's_order": {"agree": 3, "disagree": 0}, "mean_difference": 0.183, "mean_absolute_difference_as_percent_of_the_mean_size": 28.5, "mean_absolute_difference_in_changes_between_members_as_percent_of_their_mean_size": 29.5}, "RPBE-D3 against RPA+rSE": {"on_each_member's_sign": {"agree": 3, "disagree": 0}, "on_each_pair's_order": {"agree": 2, "disagree": 0, "too_close_to_tell": 1}, "mean_difference": 0.183, "mean_absolute_difference_as_percent_of_the_mean_size": 28.5, "mean_absolute_difference_in_changes_between_members_as_percent_of_their_mean_size": 40.9}, "HSE06-D3 against RPA+rSE": {"on_each_member's_sign": {"agree": 3, "disagree": 0}, "on_each_pair's_order": {"agree": 2, "disagree": 0, "too_close_to_tell": 1}, "mean_difference": -0.0533, "mean_absolute_difference_as_percent_of_the_mean_size": 8.3, "mean_absolute_difference_in_changes_between_members_as_percent_of_their_mean_size": 11.4}, "ωB97M-V against RPA+rSE": {"on_each_member's_sign": {"agree": 3, "disagree": 0}, "on_each_pair's_order": {"agree": 3, "disagree": 0}, "mean_difference": 0.0267, "mean_absolute_difference_as_percent_of_the_mean_size": 4.1, "mean_absolute_difference_in_changes_between_members_as_percent_of_their_mean_size": 2.3}}}]}